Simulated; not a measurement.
{"formula": "Ra3Si4P6", "space_group": "P2_1/m", "property": "Bader charges", "method": {"name": "r²SCAN+rVV10, with Bader's analysis of the density", "program": "our DFT code", "known_error": "In our tests on over 100 crystals, our DFT code's and VASP's mean charges of an element differed by 0.01 e in the median, and by about 0.3 e at most, in perchlorates, where our DFT code's match a calculation with all the electrons."}, "notes": ["Sites are numbered by element in the order of the structure's list, and are given only where an element's atoms differ by 0.05 e or more.", "A Bader charge is not an oxidation state: in a salt it's usually smaller, and in an alloy it also counts how the atoms share the space.", "Our own script averages the atoms' charges, and gives any maximum of the density on a bond between two like atoms of a non-metal or metalloid to those atoms.", "The values leave out spin–orbit coupling.", "The remaining notes are on the crystal's structure and ground state.", "Nearly all the compounds of Ra from which the hull is built are copies of like elements' compounds, so a missing competing phase is likelier than usual."], "caution": "The crystal's structure or ground state is in some doubt; see the notes after the results.", "structure": {"cell": {"a": 7.595, "b": 7.399, "c": 11.78, "beta": 99.25}, "sites": [["Ra", "2e", 0.001, 0.25, 0.0029], ["Ra", "2e", 0.4113, 0.25, 0.6453], ["Ra", "2e", 0.9087, 0.25, 0.6365], ["Si", "2e", 0.3236, 0.25, 0.2944], ["Si", "2e", 0.8238, 0.25, 0.2941], ["Si", "4f", 0.4776, 0.5793, 0.9111], ["P", "2e", 0.1017, 0.25, 0.4071], ["P", "2e", 0.6026, 0.25, 0.4095], ["P", "4f", 0.2053, 0.5043, 0.819], ["P", "4f", 0.2961, 0.0043, 0.1814]], "relaxed_in": "r²SCAN+rVV10", "starting_structure": "a guess, made by putting other elements into another crystal's structure, with its cell estimated from like compounds, by learned potentials and a fit to DFT's volumes"}, "values": {"mean_charges_e": {"Ra": 1.42, "Si": 1.48, "P": -1.7}, "charges_of_unlike_sites_e": {"Si1": 1.96, "Si2": 1.95, "Si3": 1.01, "P1": -1.69, "P2": -1.62, "P3": -1.72, "P4": -1.72}, "mean_basin_volumes_Å3": {"Ra": 29.9, "Si": 12.4, "P": 31.3}}, "ground_state": {"method": "r²SCAN+rVV10", "program": "our DFT code", "energy_above_hull_meV_per_atom": 0, "magnetic_order": "none"}, "notes_on_the_results": {"notes": ["The remaining notes are on the crystal's structure and ground state.", "At its size, the gap in r²SCAN+rVV10 is typically 20 to 40% too narrow, by our tests, and can be under half the real one."]}, "run_times": {"this_property": ["Our DFT code, r²SCAN+rVV10 single point with Bader charges (26 atoms, 60 k-points): 39 s on 16 vCPUs (Intel Xeon)."]}}